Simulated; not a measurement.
{"property": "nucleation of a metal on a surface: a small cluster, flat against heaped", "metal": "Cu", "atoms": 5, "substrate": "bare AlN(10-10)", "series": ["Cu clusters on bare AlN(10-10), by the number of atoms", "Clusters of 5 atoms on bare AlN(10-10), by the metal", "Clusters of 5 Cu atoms, by the substrate"], "slab": "The slab was cut from the bulk crystal, with 4 bilayers and a bare, relaxed back. The lowest 2 are held. Its cell has 96 atoms.", "method": "Plane-wave PAW DFT, with a dipole correction, a 2×2 k-mesh and 0.03 eV of Gaussian smearing, from which the energies are extrapolated to none. r²SCAN+rVV10 (cutoff 510 eV) chose the structures. PBEsol (510 eV) and rev-vdW-DF2 (510 eV) relaxed those again wherever they give a value, with no wider search. All are on r²SCAN+rVV10's lattice. In the DFT code each final energy had a search for lower electronic states with collinear spins, which doesn't try every magnetic order. There is no spin–orbit, zero-point or thermal term, and no vibrations were calculated. The free atom is in each method's lowest state, which needn't be the real atom's.", "search": "The learned potentials PET-MAD-S v1.6.0 and PET-OMat-S v1.0.0 (with D3) and a third one relaxed 470 random, grown and altered starts, and any that split or came within 4.3 Å of its periodic image was dropped. r²SCAN+rVV10 at 450 eV on a 1×1 k-mesh shifted off Γ began to relax 23 of their low structures, and went on with 6, of which 2 had the full settings. A potential also chose some of the relaxations' steps, but every structure here ends on DFT's own forces (at most 0.06 eV/Å, or 0.08 in the other relaxed methods).", "definitions": "A cluster is heaped if an atom sits on top of others, or stands over 1.2 Å above one and clearly further from the slab, so an upright one counts. Any other is called flat, and can be tilted, puckered or even three-dimensional. Either may be a saddle. One under which a bond of the slab has parted counts apart, as reacted. Reactions, alloying and defects weren't searched for. But for their difference, the energies are of the lower of flat and heaped, and a positive binding is a gain.", "known_errors": "This method missed our own marks against measurements. In r²SCAN+rVV10, dimers' binding on metals had a median error of 47% (0.09 eV; always guessing the measured median gives 34%), too strong in 6 of 14, with the right sign in 10 of 11 changes over 0.1 eV. Lone atoms' binding, nearly all on metals, had a median error of 26% (0.53 eV; always guessing the measured median gives 15%), too strong in 21 of 26, with the right sign in 48 of 62 changes over 0.1 eV. Whether the flat cluster of six is the lower gave the observed wetting in 50 of 59 pairs, and wrongly said 'wets' in 9 and 'does not wet' in 0, while guessing that metals alone are wetted gets 50. No nitride, silica or passivated face was among these. A search of twice the effort from another seed, on 25 random pairs of this sort, ended over 0.1 eV lower for 8 of 129 structures and as much higher for 1 (by at most 1.2 eV, or 11% of that one's binding against free atoms). It found 6 forms that the first hadn't, and missed 3. With a denser mesh (and a metal one layer thicker) or a wider sheet, the binding per atom of 12 clusters of four against free atoms moved by at most 0.09 eV (2%). Heaped less flat moved by at most 0.11 eV (10% of its mean size), but for one case whose new search missed the lowest heap, by 2.0 eV.", "energies_eV": {"heaped less flat, for the whole cluster (positive if flat is lower)": {"r²SCAN+rVV10": 0.31, "PBEsol": 0.39, "rev-vdW-DF2": 0.25}, "binding per atom, against lone adatoms": {"r²SCAN+rVV10": 0.72, "PBEsol": 0.82, "rev-vdW-DF2": 0.72}, "binding of the last atom, against a lone adatom": {"r²SCAN+rVV10": 1.11, "PBEsol": 1.23, "rev-vdW-DF2": 1.07}, "energy per atom over the bulk metal": {"r²SCAN+rVV10": 0.92, "PBEsol": 0.86, "rev-vdW-DF2": 0.74}, "binding per atom, against free atoms": {"r²SCAN+rVV10": 3.22, "PBEsol": 3.21, "rev-vdW-DF2": 2.86}, "binding against two clusters, of 3 and 2 atoms": {"r²SCAN+rVV10": 1.04, "PBEsol": 1.08, "rev-vdW-DF2": 0.84}}, "agreement_on_the_sign": {"heaped less flat, for the whole cluster (positive if flat is lower)": "all 3 methods agree", "binding per atom, against lone adatoms": "all 3 methods agree"}, "structures_in_r²SCAN+rVV10": {"surface_cell_ang": [[10.56, 0.0], [-4.69, 8.77]], "flat": {"shape": "planar", "raised_atoms": 0, "distances_between_neighbours_ang": [2.34, 2.34, 2.34, 2.34, 2.57, 2.69, 2.69], "each_atom's_nearest_in_the_slab_ang": ["Al 2.60, Al 2.78", "Al 2.60, Al 2.78", "N 1.94", "N 1.91", "N 1.94"], "heights_over_the_clean_slab's_highest_atom_but_H_ang": [2.2, 2.2, 1.52, 1.54, 1.52], "largest_move_of_a_slab_atom_but_H_ang": 0.27, "bader_charge_e": -0.45, "atoms'_Hirshfeld_moments_muB": [0.1, 0.1, 0.1, 0.0, 0.1], "moment_of_the_cell_muB": 1.0, "highest_filled_and_lowest_empty_level_on_the_mesh_from_the_vacuum_eV": [-4.04, -3.53], "binding_within_the_cluster_lifted_off_and_frozen_eV": 8.69, "binding_of_that_frozen_cluster_to_the_slab_eV": 7.38, "distance_to_its_periodic_image_ang": 6.3, "atoms_from_its_middle_ang": ["Cu 0.63 1.54 0.41", "Cu -1.63 0.34 0.41", "Cu 2.69 0.67 -0.28", "Cu 0.36 -0.68 -0.26", "Cu -2.05 -1.86 -0.28"], "nearest_slab_atoms_ang": ["N 0.90 -1.69 -1.79", "N -1.83 -3.13 -1.74", "N 3.62 -0.22 -1.74", "Al 2.06 2.58 -1.74", "Al -3.29 -0.28 -1.74", "Al -0.62 1.15 -1.84", "Al 1.96 -0.37 -2.64", "Al -0.78 -1.84 -2.64", "N 1.06 1.27 -2.70", "N -1.65 -0.17 -2.70", "Al 4.74 1.08 -2.55", "Al -3.53 -3.34 -2.55", "N -1.47 2.75 -1.81", "N -4.36 -1.63 -2.60", "N 3.78 2.72 -2.60"]}, "heaped": {"shape": "three-dimensional", "raised_atoms": 1, "distances_between_neighbours_ang": [2.29, 2.34, 2.36, 2.42, 2.42, 2.44, 2.72], "each_atom's_nearest_in_the_slab_ang": ["N 1.88", "N 1.93", "N 1.94", "Al 2.50", "N 3.95"], "heights_over_the_clean_slab's_highest_atom_but_H_ang": [1.76, 1.62, 1.53, 2.43, 3.66], "largest_move_of_a_slab_atom_but_H_ang": 0.32, "bader_charge_e": -0.27, "atoms'_Hirshfeld_moments_muB": [0.0, 0.3, 0.1, 0.0, 0.1], "moment_of_the_cell_muB": 1.0, "highest_filled_and_lowest_empty_level_on_the_mesh_from_the_vacuum_eV": [-4.02, -3.35], "binding_within_the_cluster_lifted_off_and_frozen_eV": 8.06, "binding_of_that_frozen_cluster_to_the_slab_eV": 7.7, "distance_to_its_periodic_image_ang": 5.3, "atoms_from_its_middle_ang": ["Cu -1.67 -0.02 -0.44", "Cu -0.16 1.89 -0.58", "Cu 2.07 -2.20 -0.67", "Cu 0.58 -0.61 0.23", "Cu -0.82 0.94 1.46"], "nearest_slab_atoms_ang": ["N -2.23 -0.29 -2.22", "N 0.49 1.20 -2.26", "N 2.85 -3.24 -2.12", "Al 1.34 -0.44 -2.14", "Al -0.97 3.90 -2.11", "Al -1.33 -1.88 -2.34", "Al 1.20 -3.41 -3.00", "Al -1.16 1.00 -3.07", "Al 3.92 -1.95 -2.95", "N 0.31 -1.72 -3.10", "Al 1.60 2.47 -3.01", "N 3.01 -0.28 -3.03", "N -2.05 2.66 -3.06"]}}, "lone_adatom": {"binding_against_the_free_atom_eV": {"r²SCAN+rVV10": 2.49, "PBEsol": 2.39, "rev-vdW-DF2": 2.14}, "in_r²SCAN+rVV10": {"each_atom's_nearest_in_the_slab_ang": ["N 1.90"], "heights_over_the_clean_slab's_highest_atom_but_H_ang": [1.51], "largest_move_of_a_slab_atom_but_H_ang": 0.24, "bader_charge_e": -0.11, "atoms'_Hirshfeld_moments_muB": [0.5], "moment_of_the_cell_muB": 1.0, "highest_filled_and_lowest_empty_level_on_the_mesh_from_the_vacuum_eV": [-4.67, -3.33]}}, "free_atom's_unpaired_electrons": {"r²SCAN+rVV10": 1.0, "PBEsol": 1.0, "rev-vdW-DF2": 1.0, "HSE06+D3(BJ)": 1.0}, "bulk_metal_cohesive_energy_eV": {"r²SCAN+rVV10": 4.14, "PBEsol": 4.08, "rev-vdW-DF2": 3.6}, "clean_slab_in_r²SCAN+rVV10": {"band_edges_from_the_vacuum_on_a_2x2_mesh_through_Gamma_eV": [-5.83, -2.68]}, "other_runs": "Those of the lone adatom, the clean slab and the other references are in this pair's record of two atoms, and each smaller cluster's in its own.", "run_times": ["relaxations with a learned potential, and not DFT, 5 runs (101 atoms): 1 to 14 s each on one shared H100.", "search for a cluster's structures on the learned potential PET-MAD-S v1.6.0 (101 atoms): 393 s on 8 vCPUs (Intel Xeon).", "search for a cluster's structures on the learned potential PET-OMat-S v1.0.0 (101 atoms): 580 s on 8 vCPUs (AMD EPYC).", "r²SCAN+rVV10 points of a first look at a cluster, in the DFT code, 12 runs (101 atoms): 70 to 110 s each on 8 vCPUs (AMD EPYC).", "r²SCAN+rVV10 points of a first look at a cluster (first steps chosen on PET-MAD-S v1.6.0, corrected to them), in the DFT code, 7 runs (101 atoms): 89 to 118 s each on 8 vCPUs (AMD EPYC).", "r²SCAN+rVV10 points of a first look at a cluster (first steps chosen on PET-OMat-S v1.0.0, corrected to them), in the DFT code, 4 runs (101 atoms): 99 to 120 s each on 8 vCPUs (AMD EPYC, Intel Xeon).", "r²SCAN+rVV10 points that relax a cluster (first steps chosen on PET-OMat-S v1.0.0, corrected to them), in the DFT code (101 atoms): 66 s on 8 vCPUs (AMD EPYC).", "r²SCAN+rVV10 points that relax a cluster (first steps chosen on PET-MAD-S v1.6.0, corrected to them), in the DFT code, 3 runs (101 atoms): 110 to 169 s each on 8 vCPUs (AMD EPYC).", "r²SCAN+rVV10 points that relax a cluster, in the DFT code, 2 runs (101 atoms): 72 to 73 s each on 8 vCPUs (AMD EPYC).", "r²SCAN+rVV10 points that relax a cluster, with the search for lower states (first steps chosen on PET-OMat-S v1.0.0, corrected to them), in the DFT code (101 atoms): 387 s on 16 vCPUs (AMD EPYC).", "r²SCAN+rVV10 points that relax a cluster, with the search for lower states (first steps chosen on PET-MAD-S v1.6.0, corrected to them), in the DFT code (101 atoms): 184 s on 16 vCPUs (AMD EPYC).", "PBEsol points that relax a cluster, with the search for lower states (first steps chosen on PET-OMat-S v1.0.0, corrected to them), in the DFT code (101 atoms): 199 s on 16 vCPUs (AMD EPYC).", "rev-vdW-DF2 points that relax a cluster, with the search for lower states (first steps chosen on PET-OMat-S v1.0.0, corrected to them), in the DFT code (101 atoms): 293 s on 16 vCPUs (AMD EPYC).", "r²SCAN+rVV10 single points of a cluster lifted off its slab, with the search for lower states, in the DFT code, 2 runs (5 atoms): 73 to 134 s each on 8 vCPUs (AMD EPYC).", "PBEsol points that relax a cluster, with the search for lower states (first steps chosen on PET-MAD-S v1.6.0, corrected to them), in the DFT code (101 atoms): 169 s on 16 vCPUs (AMD EPYC).", "rev-vdW-DF2 points that relax a cluster, with the search for lower states (first steps chosen on PET-MAD-S v1.6.0, corrected to them), in the DFT code (101 atoms): 218 s on 16 vCPUs (AMD EPYC)."]}